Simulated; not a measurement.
{"material": "amorphous Al₆₆Y₂₁Ta₁₃ oxide", "family": "silicate, aluminate and oxynitride glasses", "design": {"Al": 66, "Mg": 0, "Sr": 0, "La": 0, "Y": 21, "Sc": 0, "Ta": 13, "Ti": 0, "nitrogen": 0}, "nominal_atomic_percent": {"Al": 25.09, "Y": 7.99, "Ta": 4.94, "O": 61.98}, "method": "One small cell of this glass, which a learned potential quenched from the melt. r²SCAN in the DFT code relaxed the atoms without spin, in a cell whose volume the potential had set, and HSE06 was run on the result. A gap lies between a cell's highest filled and lowest empty levels at Γ, so tail and defect states count. The formation energy is from the elements' crystals and O₂ and N₂ molecules, with no correction. The quench is many orders of magnitude faster than any real melt's, and the glass has no hydrogen or pores, so a deposited film may be denser or lighter. This composition may crystallise or unmix when it is really melted.", "check_against_measurements": "None of these values has been checked against measurements.", "atoms_in_the_cell": {"Al": 20, "O": 49, "Ta": 4, "Y": 6}, "shows_crystalline_order": false, "formation_energy_ev_per_atom": -3.243, "r2scan_gap_ev": 4.359, "hse06_gap_ev": 5.525, "relaxation": {"converged": true, "steps": 9, "energy_change_ev": -0.101, "largest_force_left_ev_per_angstrom": 0.024}, "structure_from_the_learned_potential": {"cubic_cell_side_angstrom": 9.917, "positions_angstrom": {"Al": [[0.909, 6.833, 3.943], [5.707, 6.133, 9.769], [9.772, 0.532, 0.76], [8.067, 7.406, 9.338], [3.573, 5.193, 3.795], [9.552, 4.177, 0.477], [0.538, 6.953, 1.153], [8.165, 2.297, 2.162], [3.42, 8.094, 5.984], [3.217, 3.023, 8.433], [8.906, 7.622, 5.93], [2.417, 5.554, 9.587], [4.976, 3.273, 5.873], [2.707, 9.073, 1.892], [3.446, 0.891, 4.276], [7.997, 5.893, 1.881], [0.465, 8.609, 8.684], [1.906, 0.46, 6.905], [3.273, 8.01, 9.033], [6.009, 1.615, 8.152]], "O": [[4.722, 1.772, 4.984], [0.044, 8.343, 4.632], [6.634, 6.621, 8.349], [9.636, 3.496, 8.816], [1.237, 0.191, 1.834], [5.673, 1.565, 9.879], [6.676, 8.909, 3.264], [8.583, 2.003, 3.884], [3.977, 6.361, 9.761], [2.055, 8.975, 7.942], [9.523, 6.482, 2.615], [6.311, 2.189, 2.415], [9.505, 8.402, 0.366], [9.826, 3.379, 6.147], [0.022, 2.431, 1.286], [6.669, 3.352, 5.53], [8.273, 4.085, 1.81], [2.101, 2.027, 7.584], [2.523, 4.626, 8.14], [1.286, 4.925, 0.873], [1.835, 7.563, 2.359], [4.803, 2.871, 7.631], [2.355, 6.896, 5.315], [1.615, 7.159, 9.475], [3.351, 2.896, 0.297], [2.785, 9.719, 5.53], [3.846, 4.489, 5.397], [5.588, 0.252, 7.163], [0.274, 0.705, 6.291], [1.792, 4.988, 3.696], [8.153, 0.667, 1.418], [7.166, 6.891, 5.765], [7.71, 9.185, 6.07], [3.898, 9.901, 2.88], [5.088, 8.297, 5.395], [5.909, 4.459, 0.308], [7.117, 5.766, 3.421], [4.278, 7.846, 7.573], [2.022, 1.877, 3.975], [8.962, 5.947, 0.211], [4.055, 3.917, 2.578], [6.807, 7.029, 0.989], [7.665, 1.888, 7.601], [0.076, 0.548, 8.907], [9.182, 7.692, 7.752], [6.957, 8.926, 9.013], [9.737, 6.011, 5.398], [4.569, 6.567, 3.41], [3.766, 8.992, 0.46]], "Ta": [[6.152, 7.316, 4.079], [6.301, 8.348, 7.214], [9.512, 2.111, 7.579], [5.145, 3.056, 1.19]], "Y": [[0.306, 0.489, 4.077], [1.933, 3.15, 2.216], [6.125, 9.561, 1.159], [6.779, 1.009, 4.981], [1.649, 4.824, 6.069], [8.333, 4.336, 4.757]]}}, "structure_relaxed_by_dft": {"cubic_cell_side_angstrom": 9.917, "positions_angstrom": {"Al": [[0.899, 6.855, 3.937], [5.725, 6.122, 9.778], [9.785, 0.535, 0.758], [8.078, 7.391, 9.318], [3.579, 5.183, 3.778], [9.565, 4.173, 0.505], [0.56, 6.976, 1.151], [8.185, 2.279, 2.167], [3.422, 8.083, 5.983], [3.217, 3.024, 8.419], [8.884, 7.606, 5.911], [2.43, 5.527, 9.6], [4.982, 3.293, 5.86], [2.727, 9.098, 1.882], [3.439, 0.908, 4.293], [8.014, 5.916, 1.895], [0.433, 8.651, 8.66], [1.902, 0.468, 6.907], [3.26, 7.994, 9.047], [5.996, 1.61, 8.15]], "O": [[4.727, 1.776, 4.996], [9.914, 8.341, 4.618], [6.637, 6.611, 8.351], [9.58, 3.451, 8.85], [1.272, 0.237, 1.819], [5.692, 1.571, 9.875], [6.662, 8.912, 3.263], [8.569, 1.967, 3.9], [3.995, 6.322, 9.78], [2.043, 9.006, 7.981], [9.541, 6.511, 2.603], [6.335, 2.217, 2.402], [9.525, 8.409, 0.352], [9.797, 3.367, 6.144], [0.002, 2.424, 1.304], [6.669, 3.344, 5.499], [8.327, 4.105, 1.895], [2.093, 2.04, 7.57], [2.513, 4.622, 8.132], [1.298, 4.902, 0.882], [1.836, 7.603, 2.362], [4.817, 2.891, 7.625], [2.327, 6.91, 5.322], [1.636, 7.138, 9.482], [3.37, 2.899, 0.281], [2.787, 9.712, 5.539], [3.843, 4.497, 5.387], [5.556, 0.241, 7.179], [0.271, 0.694, 6.302], [1.799, 4.987, 3.684], [8.162, 0.64, 1.432], [7.143, 6.881, 5.763], [7.673, 9.174, 6.099], [3.896, 0.046, 2.867], [5.089, 8.295, 5.402], [5.99, 4.45, 0.357], [7.137, 5.802, 3.439], [4.251, 7.807, 7.58], [2.013, 1.89, 4.007], [8.955, 5.932, 0.214], [4.07, 3.907, 2.568], [6.818, 7.044, 0.988], [7.645, 1.858, 7.538], [0.042, 0.571, 8.899], [9.186, 7.683, 7.741], [6.969, 8.924, 8.999], [9.725, 5.995, 5.37], [4.551, 6.585, 3.404], [3.799, 8.972, 0.462]], "Ta": [[6.134, 7.323, 4.073], [6.273, 8.342, 7.216], [9.486, 2.122, 7.565], [5.163, 3.063, 1.193]], "Y": [[0.308, 0.477, 4.078], [1.947, 3.106, 2.199], [6.136, 9.555, 1.147], [6.771, 1.004, 5.009], [1.627, 4.828, 6.053], [8.333, 4.325, 4.695]]}}, "run_times": ["a learned potential's quench at 7 K/ps in LAMMPS, 4 melts to a run, 4 runs (399 to 400 atoms): 4,718 to 4,867 s each on 4 vCPUs (AMD EPYC).", "a learned potential's quench of 6 small cells in LAMMPS (79 atoms): 290 s on 4 vCPUs (AMD EPYC).", "r²SCAN relaxation, 6 runs (79 atoms): 18 to 55 s each on 16 vCPUs (AMD EPYC, Intel Xeon).", "r²SCAN single point, 6 runs (79 atoms): 7 to 10 s each on 16 vCPUs (AMD EPYC, Intel Xeon).", "HSE06 single point, 6 runs (79 atoms): 12 to 28 s each on 16 vCPUs (AMD EPYC, Intel Xeon)."]}